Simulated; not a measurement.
{"material": "C2/m TaTe₂(20-1) on Cmc2₁ Si₂N₂O(100)", "family": "metals on semiconductors and insulators", "design": {"substrate": "Si2N2O", "film": "TaTe2", "fit": 1}, "method": "One abrupt interface between two stoichiometric slabs in vacuum, at 0 K, with the film strained to the substrate. Indices are on the axes of each space group's standard setting. Each crystal was relaxed beforehand in r²SCAN+rVV10 in VASP. The learned potential PET-MAD ranked its faces and endings, and with D3 chose the arrangement, and but for magnetic metals and some other magnets set the film's thinning and inner displacements and each slab's far face, which DFT holds as they are. r²SCAN+rVV10 in our DFT code (PAW, 480 eV, dipole correction) relaxed up to 6 Å on each side of the interface, and the same atoms of each slab alone, for up to three pairs of endings. The values are those of the pair with the highest work of separation less the cost of its two cuts, which is the potential's less what the bare slabs gain in DFT. That pair's bare substrate is then looked up in a table, made once beforehand, of the slabs that this library's calculations relaxed for the same cut of that face. The lowest in the same cell and on the same k-mesh is taken, unless one on another mesh, or in a smaller cell that tiles this one, is clearly lower. Any with more paired anions is passed over. The table's slab is run as it stands, in this cell and on this k-mesh, and here it's 0.39 J/m² lower than the search's own. So the work of separation, the substrate's bare levels and the dipole are that slab's. The bare film is the search's own, and may not be its lowest. The film is then joined to that slab again, as it is wherever under 0.5 J/m² of work is left. On that build the new cell ends 0.10 J/m² above the first, so the first is reported, with none of its values from that build. The field that carries the joined cell's band edges to the interface is still fitted with the search's own slab. Band edges are those of the unstrained bulk crystals in HSE06, plus any spin–orbit shift, lined up by the atoms' potentials in each slab's middle, and followed to the interface along any field there.", "check_against_measurements": {"summary": "The barriers were compared with published measurements on 249 pairs, whatever face was measured and with a pair's two barriers related by its measured gap, and were 0.45 eV off for electrons and 0.53 for holes (root mean square), with the largest misses on wide gaps. Their differences between two substrates under one metal beat predicting none, though for electrons only narrowly without the gaps of over 5 eV, but those between two metals on one substrate didn't: they were 0.44 eV off against 0.38, though 70% of those measured at 0.2 eV or more had the right sign. The works were compared with those of 62 pairs, mostly from liquid drops on ceramics or glass and then raised by 28% (the median by which the solid metals' calculated surface energies exceed their liquids' measured surface tensions), and were 0.76 J/m² too high on average, most of all on nitrides, SiC and diamond, and their differences were worse than predicting none (1.04 against 0.54 J/m²). The dipole is unchecked. Where two metals' barriers were calculated to differ by 0.65 eV or more, the measured difference was typically a third of that, so a ranking of metals is the calculation's, and may not hold in real contacts. The 25 electron barriers that were calculated at 0.6 eV or less, with 1.5 eV or more for holes, were 0.5 eV too low on average. About a fifth of the library was added after this comparison: most of its magnets, ordered alloys and semimetals, every crystal of over 24 atoms, and those with Pr, Nd or a noble gas. Eleven electron barriers with those metals, seven of them Cr's, were then 0.77 eV off, or 0.43 without Cr on BN, which was 2.2 eV too low. Three more were stopped unfinished.", "properties": {"electron barrier": {"bar": "missed, with an error in a change of substrate of 0.63 eV, against a bar of 0.40 and 1.31 for predicting no change", "least_change_taken_as_resolved": "0.65 eV"}, "hole barrier": {"bar": "missed, with an error in a change of substrate of 0.80 eV, against a bar of 0.40 and 1.71 for predicting no change", "least_change_taken_as_resolved": "0.8 eV"}}, "failed": {"a barrier's change between two metals on one substrate": "an error of 0.44 eV, against a bar of 0.40 and 0.38 for predicting no change", "work of separation": "an error in a change of 1.04 J/m², against a bar of 0.45 and 0.54 for predicting no change"}}, "known_limit": "Against measurements of liquid metals on crystals with a gap, this method's works of separation did worse than predicting no change. They are those of ideal, clean faces, and can be many times the measured ones, above all on diamond, SiC and nitrides.", "warnings": ["Nothing tests how far the two crystals would react in time, or whether this interface could be grown. Other faces, endings or oxygen contents can give very different values."], "caution": "Some of these results are doubtful; see the notes after them.", "substrate": {"formula": "Si2N2O", "space_group": "Cmc2_1", "lattice_lengths_A": [8.874, 5.489, 4.849], "face": "(100)", "cells_in_the_ending": 1, "outer_planes_before_relaxing": "O, Si₂ at 1.6 Å, N₂ at 1.9 Å, N₂ at 2.5 Å (the cut goes through a plane of O₂, and leaves it partly filled, with O)", "on_the_relaxed_bare_face": "each element's outermost atom lies at a depth of 0.0 Å for O, 1.2 Å for Si and 1.4 Å for N", "hse06_gap_eV": 6.65, "r2scan_rvv10_gap_without_spin_orbit_coupling_eV": 5.54, "spin_orbit_coupling_included": false, "bare_ionisation_energy_eV": 8.06, "bare_electron_affinity_eV": 1.41}, "film": {"formula": "TaTe2", "space_group": "C2/m", "lattice_lengths_A": [14.91, 3.671, 9.456], "face": "(20-1)", "cells_in_the_ending": 1, "outer_planes_before_relaxing": "Te₂, Te at 0.6 Å, Ta₃ at 2.0 Å", "on_the_relaxed_bare_face": "each element's outermost atom lies at a depth of 0.0 Å for Te and 1.9 Å for Ta", "note": "The lattice lengths are the unstrained crystal's, and the bare levels the strained film's.", "bare_work_function_eV": 4.96}, "fit": "3 cells of TaTe₂(20-1) on 4 of Si₂N₂O(100), with [010] along [010], in 106.5 Å² and 254 atoms; the film is strained by +0.2% and −0.3% in the plane and +0.3% along its normal", "values": {"electron_barrier_eV": 3.2, "hole_barrier_eV": 3.46, "work_of_separation_J_per_m2": 0.34, "shortest_distance_across_A": 2.07, "interface_dipole_eV": 0.35}, "standard_errors": {}, "definitions": {"electron_barrier_eV": "The substrate's conduction edge less the Fermi level.", "hole_barrier_eV": "The Fermi level less the substrate's valence edge.", "work_of_separation_J_per_m2": "The energy to part the interface into two relaxed slabs, with the film still strained.", "shortest_distance_across_A": "The shortest distance between an atom of the substrate and one of the film.", "interface_dipole_eV": "How far joining raises the film's levels against the substrate's, from where a common vacuum level puts them."}, "search": ["the learned potential PET-MAD, with D3's dispersion, relaxed 32 placings, and has a work of separation of 0.77 J/m² for this one, against its own bare slabs", "Si₂N₂O ends, before relaxing and in one cell of its face, in O, Si₂ at 1.6 Å, N₂ at 1.9 Å, N₂ at 2.5 Å (the cut goes through a plane of O₂, and leaves it partly filled, with O)", "TaTe₂ ends, before relaxing and in one cell of its face, in Te₂, Te at 0.6 Å, Ta₃ at 2.0 Å"], "other_endings": [], "bonding": "shortest distance across 2.07 Å (Te–O, the film's atom first); contacts within 1.17 times their covalent radii and 0.7 Å of both atoms' shortest: Te–O 3.8 per nm² at 2.07–2.33 Å, Te–Si 2.8 per nm² at 2.82–2.83 Å", "structure": {"cell_A": [[0.0, 10.979, 0.0], [-9.698, -5.489, 0.0], [0.0, 0.0, 48.0]], "symbols": "O Si Si N N N N Si Si O O Si Si N N N N Si Si O O Si Si N N N N Si Si O O Si Si N N N N Si Si O O Si Si N N N N Si Si O O Si Si N N N N Si Si O O Si Si N N N N Si Si O O Si Si N N N N Si Si O O Si Si N N N N Si Si O O Si Si N N N N Si Si O O Si Si N N N N Si Si O O Si Si N N N N Si Si O O Si Si N N N N Si Si O O Si Si N N N N Si Si O O Si Si N N N N Si Si O O Si Si N N N N Si Si O O Si Si N N N N Si Si O O Si Si N N N N Si Si O O Si Si N N N N Si Si O O Si Si N N N N Si Si O Te Te Te Ta Ta Ta Te Te Te Te Te Te Ta Ta Ta Te Te Te Te Te Te Ta Ta Ta Te Te Te Te Te Te Ta Ta Ta Te Te Te Te Te Te Ta Ta Ta Te Te Te Te Te Te Ta Ta Ta Te Te Te", "substrate_atoms": 200, "positions_from_the_learned_potential_A": [[-4.51, 1.61, 6.87], [-9.64, -3.61, 8.34], [-2.45, 3.49, 8.89], [-1.63, 2.06, 8.91], [-4.09, 3.45, 8.93], [-4.1, 0.74, 9.52], [-1.65, 4.84, 9.43], [-2.44, 0.85, 9.83], [-9.67, -0.77, 9.83], [-4.63, 4.32, 11.4], [-2.14, 1.15, 11.4], [-0.0, 4.66, 12.97], [-2.43, 0.83, 12.97], [-1.68, 4.81, 13.33], [-4.1, 0.68, 13.33], [-4.1, 3.43, 13.91], [-1.68, 2.06, 13.91], [-2.43, 3.57, 14.27], [-0.0, 1.91, 14.27], [-4.59, 1.57, 15.84], [-2.17, 3.92, 15.84], [-0.0, 1.91, 17.41], [-2.43, 3.57, 17.41], [-1.68, 2.06, 17.77], [-4.1, 3.43, 17.77], [-4.1, 0.68, 18.34], [-1.68, 4.81, 18.34], [-2.43, 0.83, 18.71], [-0.0, 4.66, 18.71], [-4.59, 4.32, 20.27], [-2.17, 1.17, 20.27], [-0.0, 4.66, 21.84], [-2.43, 0.83, 21.84], [-1.68, 4.81, 22.2], [-4.1, 0.68, 22.2], [-4.1, 3.43, 22.78], [-1.68, 2.06, 22.78], [-2.43, 3.57, 23.14], [-0.0, 1.91, 23.14], [-4.52, 1.58, 24.67], [-2.18, 3.86, 24.72], [-9.67, -3.66, 26.34], [-2.4, 3.48, 26.27], [-1.65, 1.98, 26.66], [-4.08, 3.32, 26.67], [-4.1, 0.55, 26.98], [-1.67, 4.73, 27.18], [-2.47, 0.72, 27.48], [-0.03, 4.65, 27.62], [-2.56, 0.98, 29.06], [-4.51, 7.1, 6.87], [-9.64, 1.88, 8.34], [-2.45, 8.98, 8.89], [-1.63, 7.55, 8.91], [-4.09, -2.04, 8.93], [-4.1, 6.23, 9.52], [-1.65, -0.65, 9.43], [-2.44, 6.34, 9.83], [-9.67, 4.72, 9.83], [-4.63, -1.17, 11.4], [-2.14, 6.63, 11.4], [-0.0, 10.15, 12.97], [-2.43, 6.32, 12.97], [-1.68, -0.68, 13.33], [-4.1, 6.17, 13.33], [-4.1, -2.06, 13.91], [-1.68, 7.55, 13.91], [-2.43, 9.06, 14.27], [-0.0, 7.4, 14.27], [-4.59, 7.06, 15.84], [-2.17, 9.4, 15.84], [-0.0, 7.4, 17.41], [-2.43, 9.06, 17.41], [-1.68, 7.55, 17.77], [-4.1, -2.06, 17.77], [-4.1, 6.17, 18.34], [-1.68, -0.68, 18.34], [-2.43, 6.32, 18.71], [-0.0, 10.15, 18.71], [-4.59, -1.17, 20.27], [-2.17, 6.66, 20.27], [-0.0, 10.15, 21.84], [-2.43, 6.32, 21.84], [-1.68, -0.68, 22.2], [-4.1, 6.17, 22.2], [-4.1, -2.06, 22.78], [-1.68, 7.55, 22.78], [-2.43, 9.06, 23.14], [-0.0, 7.4, 23.14], [-4.62, 7.06, 24.72], [-2.25, 9.46, 24.7], [-9.68, 1.84, 26.24], [-2.44, 8.96, 26.22], [-1.69, 7.44, 26.37], [-4.09, -2.18, 26.73], [-4.07, 6.07, 27.21], [-1.67, -0.78, 27.16], [-2.38, 6.3, 27.5], [-0.04, 10.05, 27.6], [-1.91, 6.82, 28.9], [-9.36, -3.88, 6.87], [-4.79, 7.37, 8.34], [-7.3, -2.0, 8.89], [-6.48, -3.42, 8.91], [-8.94, -2.04, 8.93], [-8.95, -4.75, 9.52], [-6.49, -0.65, 9.43], [-7.29, 6.34, 9.83], [-4.82, -0.77, 9.83], [-9.47, -1.17, 11.4], [-6.99, 6.63, 11.4], [-4.85, -0.83, 12.97], [-7.27, 6.32, 12.97], [-6.52, -0.68, 13.33], [-8.95, -4.81, 13.33], [-8.95, -2.06, 13.91], [-6.52, -3.43, 13.91], [-7.27, -1.91, 14.27], [-4.85, 7.4, 14.27], [-9.44, -3.92, 15.84], [-7.02, -1.57, 15.84], [-4.85, 7.4, 17.41], [-7.27, -1.91, 17.41], [-6.52, -3.43, 17.77], [-8.95, -2.06, 17.77], [-8.95, -4.81, 18.34], [-6.52, -0.68, 18.34], [-7.27, 6.32, 18.71], [-4.85, -0.83, 18.71], [-9.44, -1.17, 20.27], [-7.02, 6.66, 20.27], [-4.85, -0.83, 21.84], [-7.27, 6.32, 21.84], [-6.52, -0.68, 22.2], [-8.95, -4.81, 22.2], [-8.95, -2.06, 22.78], [-6.52, -3.43, 22.78], [-7.27, -1.91, 23.14], [-4.85, 7.4, 23.14], [-9.42, -3.88, 24.75], [-7.09, -1.65, 24.76], [-4.87, 7.3, 26.31], [-7.27, -2.01, 26.34], [-6.54, -3.54, 26.69], [-8.92, -2.16, 26.84], [-8.93, -4.93, 27.29], [-6.5, -0.76, 27.26], [-7.23, 6.19, 27.7], [-4.82, -0.88, 27.56], [-6.93, 6.51, 29.23], [-9.36, 1.61, 6.87], [-4.79, 1.88, 8.34], [-7.3, 3.49, 8.89], [-6.48, 2.06, 8.91], [-8.94, 3.45, 8.93], [-8.95, 0.74, 9.52], [-6.49, 4.84, 9.43], [-7.29, 0.85, 9.83], [-4.82, 4.72, 9.83], [-9.47, 4.32, 11.4], [-6.99, 1.15, 11.4], [-4.85, 4.66, 12.97], [-7.27, 0.83, 12.97], [-6.52, 4.81, 13.33], [-8.95, 0.68, 13.33], [-8.95, 3.43, 13.91], [-6.52, 2.06, 13.91], [-7.27, 3.57, 14.27], [-4.85, 1.91, 14.27], [-9.44, 1.57, 15.84], [-7.02, 3.92, 15.84], [-4.85, 1.91, 17.41], [-7.27, 3.57, 17.41], [-6.52, 2.06, 17.77], [-8.95, 3.43, 17.77], [-8.95, 0.68, 18.34], [-6.52, 4.81, 18.34], [-7.27, 0.83, 18.71], [-4.85, 4.66, 18.71], [-9.44, 4.32, 20.27], [-7.02, 1.17, 20.27], [-4.85, 4.66, 21.84], [-7.27, 0.83, 21.84], [-6.52, 4.81, 22.2], [-8.95, 0.68, 22.2], [-8.95, 3.43, 22.78], [-6.52, 2.06, 22.78], [-7.27, 3.57, 23.14], [-4.85, 1.91, 23.14], [-9.33, 1.58, 24.69], [-7.07, 3.95, 24.73], [-4.86, 1.85, 26.2], [-7.26, 3.5, 26.28], [-6.54, 1.96, 26.46], [-8.93, 3.33, 26.73], [-8.91, 0.6, 27.16], [-6.47, 4.67, 27.29], [-7.23, 0.8, 27.55], [-4.79, 4.56, 27.61], [-6.84, 1.33, 29.0], [-1.4, 7.43, 41.13], [-8.01, 0.11, 41.09], [-4.68, 1.94, 40.63], [-2.09, 5.61, 39.22], [-8.99, 1.94, 39.16], [-6.24, 0.11, 39.1], [-3.64, 0.11, 37.73], [-0.28, 5.6, 37.24], [-6.92, 1.94, 37.18], [-4.57, 1.98, 34.34], [-1.73, 7.41, 33.97], [-7.92, 0.19, 33.8], [-5.33, 0.23, 32.34], [-2.6, -1.37, 32.21], [-9.57, 1.74, 32.09], [-7.04, 1.89, 30.98], [-3.9, -0.26, 30.1], [-0.49, 5.42, 30.26], [-1.4, 0.11, 41.13], [-8.01, 3.77, 41.09], [-4.68, 5.6, 40.63], [-2.09, 9.27, 39.22], [-8.99, 5.6, 39.16], [-6.24, 3.77, 39.1], [-3.64, 3.77, 37.73], [-0.28, 9.26, 37.24], [-6.92, 5.6, 37.18], [-4.72, 5.65, 33.9], [-1.55, 0.12, 34.31], [-7.96, 3.7, 33.56], [-5.28, 3.52, 32.25], [-2.51, 1.96, 32.38], [-9.53, -5.21, 32.27], [-6.9, 5.74, 31.19], [-3.71, 3.76, 30.1], [-0.42, 9.36, 30.31], [-1.4, 3.77, 41.13], [-8.01, -3.54, 41.09], [-4.68, -1.72, 40.63], [-2.09, 1.95, 39.22], [-8.99, -1.72, 39.16], [-6.24, 7.43, 39.1], [-3.64, 7.43, 37.73], [-0.28, 1.94, 37.24], [-6.92, -1.72, 37.18], [-4.55, -1.52, 34.36], [-1.58, 3.73, 34.36], [-8.07, -3.54, 34.09], [-5.83, -2.98, 32.53], [-2.43, 5.2, 32.22], [-9.39, -1.73, 32.39], [-6.98, -1.52, 30.66], [-3.72, 7.36, 30.9], [-0.42, 2.04, 30.4]], "relaxed_positions_A": [[-4.51, 1.61, 6.87], [-9.64, -3.61, 8.34], [-2.45, 3.49, 8.89], [-1.63, 2.06, 8.91], [-4.09, 3.45, 8.93], [-4.1, 0.74, 9.52], [-1.65, 4.84, 9.43], [-2.44, 0.85, 9.83], [-9.67, -0.77, 9.83], [-4.63, 4.32, 11.4], [-2.14, 1.15, 11.4], [-0.0, 4.66, 12.97], [-2.43, 0.83, 12.97], [-1.68, 4.81, 13.33], [-4.1, 0.68, 13.33], [-4.1, 3.43, 13.91], [-1.68, 2.06, 13.91], [-2.43, 3.57, 14.27], [-0.0, 1.91, 14.27], [-4.59, 1.57, 15.84], [-2.17, 3.92, 15.84], [-0.0, 1.91, 17.41], [-2.43, 3.57, 17.41], [-1.68, 2.06, 17.77], [-4.1, 3.43, 17.77], [-4.1, 0.68, 18.34], [-1.68, 4.81, 18.34], [-2.43, 0.83, 18.71], [-0.0, 4.66, 18.71], [-4.59, 4.32, 20.27], [-2.17, 1.17, 20.27], [-0.0, 4.66, 21.84], [-2.43, 0.83, 21.84], [-1.68, 4.81, 22.2], [-4.1, 0.68, 22.2], [-4.1, 3.43, 22.78], [-1.68, 2.06, 22.78], [-2.43, 3.57, 23.14], [-0.0, 1.91, 23.14], [-4.51, 1.57, 24.66], [-2.17, 3.88, 24.71], [-9.65, -3.67, 26.34], [-2.4, 3.48, 26.26], [-1.64, 1.97, 26.62], [-4.07, 3.32, 26.65], [-4.1, 0.55, 26.98], [-1.66, 4.73, 27.16], [-2.47, 0.73, 27.46], [-0.03, 4.64, 27.63], [-2.55, 0.99, 29.03], [-4.51, 7.1, 6.87], [-9.64, 1.88, 8.34], [-2.45, 8.98, 8.89], [-1.63, 7.55, 8.91], [-4.09, -2.04, 8.93], [-4.1, 6.23, 9.52], [-1.65, -0.65, 9.43], [-2.44, 6.34, 9.83], [-9.67, 4.72, 9.83], [-4.63, -1.17, 11.4], [-2.14, 6.63, 11.4], [-0.0, 10.15, 12.97], [-2.43, 6.32, 12.97], [-1.68, -0.68, 13.33], [-4.1, 6.17, 13.33], [-4.1, -2.06, 13.91], [-1.68, 7.55, 13.91], [-2.43, 9.06, 14.27], [-0.0, 7.4, 14.27], [-4.59, 7.06, 15.84], [-2.17, 9.4, 15.84], [-0.0, 7.4, 17.41], [-2.43, 9.06, 17.41], [-1.68, 7.55, 17.77], [-4.1, -2.06, 17.77], [-4.1, 6.17, 18.34], [-1.68, -0.68, 18.34], [-2.43, 6.32, 18.71], [-0.0, 10.15, 18.71], [-4.59, -1.17, 20.27], [-2.17, 6.66, 20.27], [-0.0, 10.15, 21.84], [-2.43, 6.32, 21.84], [-1.68, -0.68, 22.2], [-4.1, 6.17, 22.2], [-4.1, -2.06, 22.78], [-1.68, 7.55, 22.78], [-2.43, 9.06, 23.14], [-0.0, 7.4, 23.14], [-4.61, 7.06, 24.72], [-2.25, 9.46, 24.7], [-9.68, 1.84, 26.25], [-2.43, 8.97, 26.23], [-1.68, 7.44, 26.38], [-4.08, -2.18, 26.74], [-4.06, 6.07, 27.21], [-1.67, -0.78, 27.16], [-2.36, 6.29, 27.5], [-0.04, 10.04, 27.63], [-1.82, 6.77, 28.89], [-9.36, -3.88, 6.87], [-4.79, 7.37, 8.34], [-7.3, -2.0, 8.89], [-6.48, -3.42, 8.91], [-8.94, -2.04, 8.93], [-8.95, -4.75, 9.52], [-6.49, -0.65, 9.43], [-7.29, 6.34, 9.83], [-4.82, -0.77, 9.83], [-9.47, -1.17, 11.4], [-6.99, 6.63, 11.4], [-4.85, -0.83, 12.97], [-7.27, 6.32, 12.97], [-6.52, -0.68, 13.33], [-8.95, -4.81, 13.33], [-8.95, -2.06, 13.91], [-6.52, -3.43, 13.91], [-7.27, -1.91, 14.27], [-4.85, 7.4, 14.27], [-9.44, -3.92, 15.84], [-7.02, -1.57, 15.84], [-4.85, 7.4, 17.41], [-7.27, -1.91, 17.41], [-6.52, -3.43, 17.77], [-8.95, -2.06, 17.77], [-8.95, -4.81, 18.34], [-6.52, -0.68, 18.34], [-7.27, 6.32, 18.71], [-4.85, -0.83, 18.71], [-9.44, -1.17, 20.27], [-7.02, 6.66, 20.27], [-4.85, -0.83, 21.84], [-7.27, 6.32, 21.84], [-6.52, -0.68, 22.2], [-8.95, -4.81, 22.2], [-8.95, -2.06, 22.78], [-6.52, -3.43, 22.78], [-7.27, -1.91, 23.14], [-4.85, 7.4, 23.14], [-9.4, -3.89, 24.74], [-7.07, -1.65, 24.75], [-4.86, 7.3, 26.31], [-7.26, -2.01, 26.34], [-6.53, -3.54, 26.69], [-8.92, -2.16, 26.82], [-8.93, -4.94, 27.3], [-6.5, -0.76, 27.26], [-7.23, 6.2, 27.71], [-4.82, -0.87, 27.57], [-6.91, 6.51, 29.24], [-9.36, 1.61, 6.87], [-4.79, 1.88, 8.34], [-7.3, 3.49, 8.89], [-6.48, 2.06, 8.91], [-8.94, 3.45, 8.93], [-8.95, 0.74, 9.52], [-6.49, 4.84, 9.43], [-7.29, 0.85, 9.83], [-4.82, 4.72, 9.83], [-9.47, 4.32, 11.4], [-6.99, 1.15, 11.4], [-4.85, 4.66, 12.97], [-7.27, 0.83, 12.97], [-6.52, 4.81, 13.33], [-8.95, 0.68, 13.33], [-8.95, 3.43, 13.91], [-6.52, 2.06, 13.91], [-7.27, 3.57, 14.27], [-4.85, 1.91, 14.27], [-9.44, 1.57, 15.84], [-7.02, 3.92, 15.84], [-4.85, 1.91, 17.41], [-7.27, 3.57, 17.41], [-6.52, 2.06, 17.77], [-8.95, 3.43, 17.77], [-8.95, 0.68, 18.34], [-6.52, 4.81, 18.34], [-7.27, 0.83, 18.71], [-4.85, 4.66, 18.71], [-9.44, 4.32, 20.27], [-7.02, 1.17, 20.27], [-4.85, 4.66, 21.84], [-7.27, 0.83, 21.84], [-6.52, 4.81, 22.2], [-8.95, 0.68, 22.2], [-8.95, 3.43, 22.78], [-6.52, 2.06, 22.78], [-7.27, 3.57, 23.14], [-4.85, 1.91, 23.14], [-9.32, 1.58, 24.69], [-7.07, 3.95, 24.72], [-4.86, 1.85, 26.2], [-7.25, 3.51, 26.28], [-6.53, 1.96, 26.47], [-8.92, 3.33, 26.74], [-8.91, 0.6, 27.17], [-6.47, 4.67, 27.3], [-7.23, 0.8, 27.56], [-4.77, 4.56, 27.61], [-6.84, 1.33, 29.01], [-1.54, 7.48, 41.17], [-8.16, 0.16, 41.13], [-4.82, 1.99, 40.67], [-2.23, 5.65, 39.26], [-9.14, 1.99, 39.2], [-6.38, 0.16, 39.14], [-3.79, 0.16, 37.77], [-0.43, 5.65, 37.28], [-7.07, 1.99, 37.22], [-4.63, 2.01, 34.36], [-1.74, 7.45, 34.02], [-8.0, 0.19, 33.85], [-5.38, 0.21, 32.38], [-2.7, -1.31, 32.21], [-9.61, 1.69, 32.16], [-7.05, 1.91, 30.99], [-3.93, -0.16, 30.15], [-0.55, 5.42, 30.29], [-1.54, 0.16, 41.17], [-8.16, 3.82, 41.13], [-4.82, 5.65, 40.67], [-2.23, 9.31, 39.26], [-9.14, 5.65, 39.2], [-6.38, 3.82, 39.14], [-3.79, 3.82, 37.77], [-0.43, 9.31, 37.28], [-7.07, 5.65, 37.22], [-4.78, 5.67, 33.97], [-1.59, 0.17, 34.3], [-8.03, 3.74, 33.51], [-5.3, 3.56, 32.26], [-2.57, 2.05, 32.36], [-9.57, -5.11, 32.27], [-6.92, 5.81, 31.21], [-3.72, 3.79, 30.11], [-0.43, 9.39, 30.36], [-1.54, 3.82, 41.17], [-8.16, -3.5, 41.13], [-4.82, -1.67, 40.67], [-2.23, 1.99, 39.26], [-9.14, -1.67, 39.2], [-6.38, 7.48, 39.14], [-3.79, 7.48, 37.77], [-0.43, 1.99, 37.28], [-7.07, -1.67, 37.22], [-4.6, -1.52, 34.43], [-1.64, 3.79, 34.39], [-8.1, -3.51, 34.09], [-5.77, -2.97, 32.54], [-2.55, 5.24, 32.25], [-9.49, -1.75, 32.43], [-7.04, -1.52, 30.73], [-3.74, 7.42, 30.81], [-0.46, 2.1, 30.36]], "largest_force_eV_per_A": 0.064}, "notes_on_the_results": {"warnings": ["Alone, the slab of Si₂N₂O has states deep in its gap, as a face that isn't fully reconstructed does. Its bare levels, the dipole and the work may therefore be far from a real surface's, and so may the line-up where the crystals hardly bond.", "Alone, the slab of Si₂N₂O has rearranged, moving an atom of O by 1.6 Å. Its bare levels are that slab's, and the work is measured against it.", "In the joined cell, through much of the slab of TaTe₂, some distances between neighbours have changed by about 0.5 Å beyond any strain, so it may no longer have the structure that is named.", "The comparison with measurements had each search's own bare slabs and joined cell, so it doesn't test a work that is found this way."]}, "run_times": ["structure search with the learned potential PET-MAD and D3 (254 atoms): 1,168 s on 16 vCPUs (AMD EPYC).", "r²SCAN+rVV10 potentials and edges of a bulk crystal in our DFT code (10 atoms): 12 s on 16 vCPUs (AMD EPYC).", "HSE06 band edges of a bulk crystal in our DFT code (10 atoms): 7 s on 16 vCPUs (AMD EPYC).", "r²SCAN+rVV10 relaxation of a slab in our DFT code, 3 runs (54 to 254 atoms): 94 to 975 s each on 16 vCPUs (AMD EPYC, Intel Xeon).", "r²SCAN+rVV10 single point of a slab in our DFT code (254 atoms): 467 s on 60 vCPUs (Intel Xeon).", "r²SCAN+rVV10 single point of a slab in our DFT code, 2 runs (54 to 200 atoms): 122 to 227 s each on 16 vCPUs (AMD EPYC, Intel Xeon).", "r²SCAN+rVV10 single point of the table's slab in our DFT code (200 atoms): 233 s on 16 vCPUs (Intel Xeon).", "r²SCAN+rVV10 single point of a slab in our DFT code, 2 runs (254 atoms): 271 to 923 s each on 32 vCPUs (AMD EPYC, Intel Xeon).", "r²SCAN+rVV10 single point of a slab in our DFT code (200 atoms): 330 s on 16 vCPUs (Intel Xeon).", "r²SCAN+rVV10 single point of a slab in our DFT code (54 atoms): 426 s on 8 vCPUs (Intel Xeon).", "potentials and band edges of a bulk crystal in our DFT code, in r²SCAN+rVV10 (10 atoms): 9 s on 16 vCPUs (Intel Xeon).", "search of a film's placings with the learned potential PET-MAD and D3 (254 atoms): 243 s on 16 vCPUs (AMD EPYC).", "r²SCAN+rVV10 relaxation of a slab in our DFT code (254 atoms): 531 s on 32 vCPUs (AMD EPYC).", "HSE06 band edges of Si₂N₂O, at listed points and over the zone, in our DFT code (10 atoms): 11 s on 16 vCPUs (AMD EPYC)."]}